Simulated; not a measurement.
{"formula": "NbPt4Be3", "space_group": "P4/mmm", "property": "orbital make-up of the electronic states", "method": {"name": "r²SCAN, with Löwdin's projections of the states", "program": "our DFT code", "known_error": "In our tests on 61 crystals, our DFT code and VASP agreed within 0.05 eV on a centre and 1 point on a share nine times in ten, but another choice of orbitals often changes a share by 10 to 60% of itself, and typically moves a centre by 0.1 eV, or by 0.3 for an early metal's d and 0.7 for a metal's p."}, "notes": ["Our DFT code projects the states on free atoms' orbitals, made orthogonal by Löwdin's method, and our own script averages over energy, so counts and shares are approximate.", "A shell's centre is the mean energy of the middle 80% of its filled states, over all its element's atoms, and its marks are the means around their 10% and 90% points. Its count includes its share of the bonds, so a formally empty shell has one too.", "Energies are from the Fermi level, and states are counted down to −12 eV, or −17 for Nb 4d. A shell may have gaps between its marks, so its centre is a mean and needn't be a level. Weight in a distant band can pull a mark far out, and the centre too.", "Densities of states are of both spins, and are converged to about 5%, except beside narrow peaks and in dips. Those at the Fermi level are averaged over about 0.1 eV, so beside a steep edge they take in its tail.", "The rest of the states lies in shells that aren't named, such as most elements' outer s, or in no orbital, as between the atoms. Most metals' empty p shells aren't projected on, so their neighbours' counts and shares take in part of that weight.", "These states are calculated without spin–orbit coupling, which would split Pt 5d."], "values": {"filled_shells": {"Nb 4d": {"electrons_per_atom": 4.2, "centre_eV": -2.71, "lower_mark_eV": -5.8, "upper_mark_eV": -0.5}, "Pt 5d": {"electrons_per_atom": 8.8, "centre_eV": -4.51, "lower_mark_eV": -6.9, "upper_mark_eV": -2.3}}, "states_at_the_fermi_level_per_eV_per_atom": 0.26, "mean_states_per_eV_per_atom_in_ranges_from_the_fermi_level": {"−1.5 to 0 eV": 0.28, "−0.3 to 0 eV": 0.23, "0 to 0.3 eV": 0.29, "0 to 1.5 eV": 0.43}, "shares_at_the_fermi_level_percent": {"Nb 4d": 41, "Pt 5d": 40, "the rest": 19}, "states_at_the_fermi_level_per_eV_per_atom_of_its_element": {"Nb 4d": 0.85, "Pt 5d": 0.21}}, "structure": {"cell": {"a": 2.798, "c": 12.767}, "sites": [["Nb", "1a", 0, 0, 0], ["Pt", "2h", 0.5, 0.5, 0.1634], ["Pt", "2h", 0.5, 0.5, 0.3886], ["Be", "1b", 0, 0, 0.5], ["Be", "2g", 0, 0, 0.2727]], "relaxed_in": "r²SCAN", "starting_structure": "a guess, made by putting other elements into another crystal's structure, and relaxing or resizing it with learned potentials"}, "ground_state": {"method": "r²SCAN", "program": "our DFT code", "energy_above_hull_meV_per_atom": 0, "magnetic_order": "none"}, "notes_on_the_results": {"notes": ["Within 1.5 eV of the Fermi level the density of states, per eV and atom and averaged over about 0.1 eV, is highest (0.57) at +0.95 eV. Within 1.5 eV of the Fermi level it is lowest (0.23) at −0.15 eV."]}, "run_times": {"this_property": ["Our DFT code, r²SCAN single point with density of states (8 atoms, 507 k-points, 3,174-point k-mesh for the density of states): 15 s on 16 vCPUs (Intel Xeon)."]}}